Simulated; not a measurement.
{"what": "Exchange of hydroxide, oxide or water for HF, to give Mo(VI) with 7 × fluoride, at a net charge of −2", "ligand": {"name": "fluoride", "as_a_neutral_molecule": "HF", "SMILES_without_its_movable_protons,_and_with_its_donors_numbered": "[F-:1]"}, "about": "An equilibrium in water at 25 °C and infinite dilution, of the sort that decides what wet etches, cleans and polishes dissolve and keep in solution. A complex here has one central atom, and is given in its lowest form found, with whatever number of bound waters that has. Ions and ligands are crossed to fill series, so many of these species would really precipitate, polymerise or react further, or form too slowly to be seen, and none of that is considered.", "series": ["Exchange of hydroxide, oxide or water for HF, to give M(VI) with 7 × fluoride, at a net charge of −2", "Exchange of hydroxide, oxide or water for L, with a charge of 0, to give Mo(VI) with 7 × L, at a net charge of −2", "Exchange of hydroxide, oxide or water for HF, to give Mo(VI) with n × fluoride, at a net charge of −2", "Exchange of hydroxide, oxide or water for HF, to give Mo(VI) with 7 × fluoride, at a net charge of q"], "method": "The learned potential OrbMol-v2, with a cheap continuum and corrections from DFT, searched the number of bound waters, the donors, the protons' places, the shape and the conformation. The lowest forms were then relaxed in B3LYP-D4 by PySCF, in C-PCM water with SMD's radii, with def2-SVP on H to F, def2-TZVP on heavier atoms (less the main groups' f functions), and diffuse functions on N, chalcogens and halogens.", "no_result": "No stable form of Mo(VI) with 7 × fluoride, at a net charge of −2, was found. As DFT relaxed it: in 12 attempts, a ligand came off the centre. That doesn't show that there is none.", "run_times": ["a search by a learned potential (OrbMol-v2, with a cheap continuum), with single points by B3LYP-D4 in C-PCM water in PySCF, 3 runs (2 to 11 atoms): 18 to 52 s each on 8 vCPUs (AMD EPYC, Intel Xeon).", "relaxation of the likeliest forms by B3LYP-D4 in C-PCM water, in PySCF, 4 runs (2 to 8 atoms): 16 to 131 s each on 4 vCPUs (AMD EPYC, Intel Xeon).", "a search by a learned potential (OrbMol-v2, with a cheap continuum), with single points and forces by B3LYP-D4 in C-PCM water in PySCF (11 atoms): 57 s on 8 vCPUs (Intel Xeon).", "a search by a learned potential (OrbMol-v2, with a cheap continuum and a closed-shell stand-in for the centre), with single points and forces by B3LYP-D4 in C-PCM water in PySCF (11 atoms): 90 s on 8 vCPUs (AMD EPYC).", "vibrations by B3LYP-D4 in C-PCM water, in PySCF, 3 runs (2 to 8 atoms): 5 to 171 s each on 4 vCPUs (AMD EPYC, Intel Xeon).", "def2-TZVPD single points in PySCF, in four functionals in SMD water, and in ωB97M-V also in C-PCM and a vacuum, 4 runs (2 to 8 atoms): 9 to 195 s each on 4 vCPUs (AMD EPYC, Intel Xeon).", "a search of outer waters by a learned potential (OrbMol-v2, with a cheap continuum), 4 runs (38 to 44 atoms): 374 to 795 s each on 32 vCPUs (AMD EPYC, Intel Xeon).", "relaxation with outer waters by B3LYP-D4 in C-PCM water, in PySCF, 5 runs (38 to 44 atoms): 313 to 1,234 s each on 16 vCPUs (AMD EPYC, Intel Xeon).", "a search of outer waters by a learned potential (OrbMol-v2, with a cheap continuum), with a closed-shell stand-in for the centre (44 atoms): 840 s on 32 vCPUs (AMD EPYC).", "vibrations with outer waters by B3LYP-D4 in C-PCM water, in PySCF, 5 runs (38 to 44 atoms): 856 to 1,417 s each on 32 vCPUs (AMD EPYC, Intel Xeon).", "def2-TZVPD single points in PySCF, in three functionals in SMD water (44 atoms): 1,154 s on 16 vCPUs (AMD EPYC).", "def2-TZVPD single points in PySCF, in three functionals in SMD water, 3 runs (38 atoms): 551 to 857 s each on 8 vCPUs (AMD EPYC, Intel Xeon).", "a search by a learned potential (OrbMol-v2, with a cheap continuum), with single points by B3LYP-D4 in C-PCM water in PySCF (13 atoms): 96 s on 16 vCPUs (AMD EPYC).", "relaxation of the likeliest forms by B3LYP-D4 in C-PCM water, in PySCF, 2 runs (10 to 13 atoms): 157 to 296 s each on 8 vCPUs (AMD EPYC).", "a search by a learned potential (OrbMol-v2, with a cheap continuum), with single points and forces by B3LYP-D4 in C-PCM water in PySCF (13 atoms): 71 s on 16 vCPUs (Intel Xeon).", "a search by a learned potential (OrbMol-v2, with a cheap continuum and a closed-shell stand-in for the centre), with single points and forces by B3LYP-D4 in C-PCM water in PySCF (13 atoms): 148 s on 16 vCPUs (AMD EPYC)."]}